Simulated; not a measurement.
{"what": "One Xe atom of 50 eV hits fluorinated monoclinic HfO₂(-111), with 18.3 F per nm², along the normal, as an ion from a plasma would", "aimed_at": "a point 0.1 Å from the highest Hf atom", "series": "Other records change one of the energy, the projectile, the angle, the aim and the surface.", "method": "Born–Oppenheimer dynamics on r²SCAN forces from plane-wave PAW DFT in VASP, at a cutoff of 400 eV, with the PAW files F_GW_new, Hf_sv_GW, O_GW_new and Xe_GW, the Γ point, Gaussian smearing of 0.08 eV and no dipole correction. Our script moved the atoms by velocity Verlet, with a varying time step. The slab was relaxed in r²SCAN, to forces of 0.04 eV/Å, and starts at rest, with no thermal or zero-point motion. The Xe arrives as a neutral atom with 50 eV far from the surface, and stands for an ion that has been neutralised on its way in. The atoms at the slab's back are on weak springs, with friction and a mass of at least 16 daltons, so that they take up the shock as a deep solid would. Atoms over 4.6 Å to the side of the first contact have a weaker friction, which takes up what would have spread sideways, unless the projectile has touched them or they're off their sites. Spin-polarised states are tried as atoms come loose. They're also tried every 70 steps while a bond is broken. From 401 fs on, up to 32 more trials come every four steps while a recoil of B, C, N, O, S, Se, Mo or W that has been torn from its bonds has no moment, or has come back with a high spin (when a lower one is tried), and up to 20 of them every ten steps while a bond is broken and there's no spin. A torn recoil counts as loose. If a trial's state is lower, and the atom or group that gains the moment is loose, that gets the difference back as motion, having been pulled back by too high a state. Otherwise the difference is lost. Whatever comes clear of the slab is taken out of the cell, and its energy is corrected for the rest of its way by calculating it and the slab apart. The run ends 60 fs after the last atom had 1 eV or was on its way out, or at a limit of time or steps. It goes on for up to 510 fs after the hardest collision while a halogen, or a projectile heavier than He, is driven in and most of the energy is potential, since it may then rebound. If a bond has changed, an atom other than H is over 2 Å from its place, or the slab has gained or lost an atom, it's then relaxed with its back held, which is a sudden quench.", "surface": "The slab was cut from the bulk crystal, with 3 trilayers, of which the lowest is held. Some of the top layer's O were each exchanged for two F, at places that were sought with the learned potential PET-MAD and ranked in r²SCAN+rVV10. That layer is an oxyfluoride, with about a quarter of the F below the surface. Its back has the same ending, which is held too. The cell is Hf₃₆O₄₈F₄₈, over 131 Å², and 10.8 Å thick. Here only 45 atoms count as its back, and the rest are free.", "known_errors": "This is one trajectory, and no yield or mean. The first collision changes smoothly with the aim and the energy, but what leaves and what damage stays can change wholly with a shift of a few tenths of an Å, as a real surface's vibrations would bring. The surface is undamaged, where one under a plasma is soon disordered. The electrons stay in their ground state, so an ion's neutralisation energy and any heating of the electrons are left out. Along the part of its path that lies no more than 1 Å outside the slab, Lindhard and Scharff's formula puts the projectile's loss to them at 1.3 eV (3% of its energy), which is only a rough guide for so slow an atom, and ignores the slab's gap, which should lessen it. The usual cells' sizes and frictions were tested with the learned potential NEP89 and a ZBL repulsion, on 780 impacts of Ar at 25 to 75 eV on 13 surfaces, against cells of about 800 to 1,500 atoms, which for the amorphous ones were wider but no deeper. The projectile's fate was the same in 97%, and the energy that it kept differed by a mean 0.4% of the impact's. Where either cell lost an atom off its top, both lost as many in about 70%. The counts of broken bonds differed by 28% of their mean. This sort of impact hasn't been checked against measurements.", "depths": "Depths count down from the host's top, which is the highest atom of its own elements in the slab at rest, outside any loose molecule, and are negative above that. Bonds are judged by distance.", "first_atoms_near_the_line_of_flight_in_r²SCAN": [{"atom": "F", "depth_Å": -1.78, "off_the_line_by_Å": 0.54, "bonded_to": "1 Hf", "its_shortest_bond_Å": 1.88, "Bader_charge_e": -0.63}, {"atom": "Hf", "depth_Å": 0.0, "off_the_line_by_Å": 0.1, "bonded_to": "3 O and 5 F", "its_shortest_bond_Å": 1.88, "Bader_charge_e": 2.75}, {"atom": "F", "depth_Å": 0.72, "off_the_line_by_Å": 1.97, "bonded_to": "3 Hf", "its_shortest_bond_Å": 2.18, "Bader_charge_e": -0.79}, {"atom": "O", "depth_Å": 1.71, "off_the_line_by_Å": 1.31, "bonded_to": "3 Hf", "its_shortest_bond_Å": 2.05, "Bader_charge_e": -1.29}], "outcome_in_r²SCAN": "The Xe is reflected, and keeps 1.79 eV (3.6% of its energy). Nothing else leaves within 550 fs. Once relaxed, atoms of the slab that have moved by over 1 Å: 1 Hf, 1 O and 8 F (the deepest began 1.7 Å beneath the host's top), of which 2 took a like atom's place. The furthest move is 2.92 Å. Bonds between its remaining atoms that are broken: 9 Hf–F and 4 Hf–O. New ones: 6 Hf–F and 1 Hf–O (2.11 to 2.57 Å).", "the_trajectory_in_r²SCAN": {"fs": 550, "steps": 217, "the_projectile's_greatest_depth_Å": -1.43, "its_closest_approaches_Å": {"F": 1.77, "Hf": 1.94, "O": 2.39}, "what_came_clear": [{"what": "Xe", "through": "the top", "clear_after_fs": 308, "kinetic_energy_far_away_eV": 1.79, "degrees_from_the_normal": 19, "turned_by_degrees": 161, "cost_of_the_rest_of_its_way_when_taken_out_eV": 0.02}], "greatest_kinetic_energy_of_one_of_the_slab's_atoms_eV": {"O": {"in_the_trajectory": 1.49, "from_a_head-on_collision_of_two_free_atoms": 19.36}, "Hf": {"in_the_trajectory": 18.41, "from_a_head-on_collision_of_two_free_atoms": 48.84}, "F": {"in_the_trajectory": 14.8, "from_a_head-on_collision_of_two_free_atoms": 22.09}}, "where_the_energy_is_at_the_end_eV": {"the_motion_of_all_that_left": 1.79, "the_motion_of_all_that_stayed": 9.25, "potential_energy": 13.71, "taken_up_by_friction": 26.15, "lost_by_the_total's_error": -0.9}, "some_steps": {"columns": ["fs", "the projectile's depth, Å", "its kinetic energy, eV", "its nearest atom, Å", "the slab's kinetic energy, eV", "the potential energy, eV"], "rows": [[1.3, -5.32, 50.01, "F 3.58", 0.0, -0.01], [8.9, -4.67, 49.9, "F 2.94", 0.0, 0.1], [16.5, -4.02, 48.76, "F 2.32", 0.04, 1.2], [24.3, -3.37, 42.51, "F 1.84", 1.34, 6.17], [33.9, -2.68, 29.51, "F 1.92", 12.57, 7.98], [44.3, -2.05, 21.99, "Hf 2.20", 12.75, 15.37], [55.2, -1.57, 6.12, "Hf 1.94", 24.67, 19.37], [63.6, -1.44, 0.81, "Hf 2.12", 29.35, 19.98], [147.6, -2.15, 1.25, "F 2.63", 17.58, 27.91], [189.5, -2.72, 1.63, "F 2.93", 16.23, 24.61], [229.2, -3.32, 1.78, "F 3.26", 13.01, 24.83], [305.4, -4.5, 1.81, "F 3.97", 16.84, 16.69], [346.9, null, null, null, 15.43, 16.07], [512.1, null, null, null, 11.02, 13.27]]}}, "the_hardest_collision": {"about": "The step with the greatest force on the projectile, before anything had left. Its potential energy counts from the slab at rest and the projectile far away, and is a single point in each method on r²SCAN's structures.", "fs": 55.2, "depth_Å": -1.57, "nearest_atom": "Hf", "distance_Å": 1.94, "r²SCAN_force_eV_per_Å": 44.7, "the_projectile's_kinetic_energy_eV": 6.12, "potential_energy_eV": {"r²SCAN": 19.37, "r²SCAN+rVV10": 18.98, "PBEsol": 18.17, "RPBE": 20.36}, "the_methods'_spread": "2.19 eV, which is 4% of the impact's energy"}, "afterwards": {"about": "The slab was relaxed in r²SCAN to forces of 0.04 eV/Å, which can leave a few tenths of an eV of strain. The lasting energy is that of this slab, and of each atom or group that was taken out, relaxed and at rest, over the untouched slab's and the free projectile's. The other methods' are single points on r²SCAN's structures.", "lasting_energy_eV (negative is downhill)": {"r²SCAN": 1.34, "r²SCAN+rVV10": 1.59, "PBEsol": 1.22, "RPBE": 0.11}, "methods_on_its_sign": "too near zero to tell", "starting_places_with_no_like_atom_within_1_Å": "1 Hf, 1 O and 6 F", "the_furthest_moves_of_over_1_Å": ["F from 5.85 -3.19 1.78 to 5.44 -5.45 3.59", "F from 0.24 0.48 1.78 to 1.33 1.81 -0.24", "F from 3.39 -3.66 0.89 to 5.66 -3.10 1.93", "Hf from 5.51 -3.71 0.00 to 5.47 -4.97 1.77", "F from 1.21 1.55 -0.72 to 1.25 0.45 -2.16", "F from -2.51 4.78 1.19 to -1.57 6.18 1.53", "F from 0.81 -4.17 0.96 to -0.26 -3.71 1.48", "F from 1.49 -3.29 -1.08 to 1.81 -3.31 0.13", "F from 1.48 3.19 0.96 to 0.73 3.92 1.50", "O from 1.05 -0.79 -1.71 to 0.77 -1.73 -1.47"]}, "starting_structure": {"about": "36 atoms at and beneath the first contact, relaxed in r²SCAN. All places are in Cartesian Å, with x and y from the aim, and z from the host's top. The line of flight crosses x = y = 0 at z = 0.00.", "cell": [[11.87, 0.0, 0.0], [-4.945, 11.033, 0.0], [0.0, 0.0, 24.8]], "r²SCAN_gap_on_these_k-points_eV": 5.22, "atoms": ["F 0.24 0.48 1.78", "F 3.10 1.10 1.19", "F -3.17 -2.58 1.19", "F 1.48 3.19 0.96", "F 0.81 -4.17 0.96", "F -2.21 0.02 0.89", "F 1.67 -1.21 0.64", "F -3.94 2.47 0.64", "F -1.04 2.16 0.33", "Hf -0.09 -0.03 0.00", "O -0.93 -1.87 -0.09", "Hf -3.02 -1.43 -0.29", "Hf 3.25 2.25 -0.29", "Hf 0.15 3.62 -0.48", "Hf -0.51 -3.74 -0.48", "F 1.21 1.55 -0.72", "Hf 2.80 -1.57 -0.98", "Hf -2.80 2.10 -0.98", "F 1.49 -3.29 -1.08", "F -4.12 0.39 -1.08", "F 2.15 4.07 -1.09", "O 3.69 0.29 -1.21", "O -2.58 -3.39 -1.21", "O -1.92 3.96 -1.21", "O -1.66 0.37 -1.43", "O 1.05 -0.79 -1.71", "O 0.15 3.21 -2.42", "O -3.30 -1.43 -2.73", "O 2.96 2.24 -2.73", "O -2.52 2.19 -3.08", "O 3.09 -1.49 -3.08", "O -0.92 -1.66 -3.54", "Hf -2.02 0.13 -3.55", "Hf 1.03 -1.03 -3.77", "O -0.07 0.76 -3.78", "Hf 1.22 2.31 -3.97"]}, "run_times": ["r²SCAN relaxation in VASP (132 atoms): 1,731 s on 32 vCPUs (AMD EPYC).", "single points of a free atom or molecule in VASP, in several spin states (r²SCAN) (1 atoms): 139 s on 16 vCPUs (AMD EPYC).", "a leg of a r²SCAN trajectory in VASP, 4 runs (133 atoms): 1,684 to 7,504 s each on 32 vCPUs (AMD EPYC, Intel Xeon).", "single points in VASP (r²SCAN, r²SCAN+rVV10, PBEsol, RPBE), 3 runs (132 to 133 atoms): 306 to 448 s each on 32 vCPUs (AMD EPYC, Intel Xeon).", "single points of a free atom or molecule in VASP, in several spin states (r²SCAN, r²SCAN+rVV10, PBEsol, RPBE) (1 atoms): 111 s on 16 vCPUs (AMD EPYC).", "r²SCAN relaxation in VASP, after an impact, 2 runs (132 atoms): 1,542 to 4,812 s each on 32 vCPUs (AMD EPYC).", "r²SCAN single point in VASP, with Bader's charges by critic2 (132 atoms): 262 s on 32 vCPUs (AMD EPYC)."]}